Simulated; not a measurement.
{"formula": "TlYBeF6", "space_group": "P2_1/m", "property": "Bader charges", "method": {"name": "r²SCAN, with Bader's analysis of the density", "program": "our DFT code", "known_error": "In our tests on over 100 crystals, our DFT code's and VASP's mean charges of an element differed by 0.01 e in the median, and by about 0.3 e at most, in perchlorates, where our DFT code's match a calculation with all the electrons."}, "notes": ["Sites are numbered by element in the order of the structure's list, and are given only where an element's atoms differ by 0.05 e or more.", "A Bader charge is not an oxidation state: in a salt it's usually smaller, and in an alloy it also counts how the atoms share the space.", "Our own script averages the atoms' charges, and gives any maximum of the density on a bond between two like atoms of a non-metal or metalloid to those atoms.", "The values leave out spin–orbit coupling.", "The remaining notes are on the crystal's structure and ground state.", "The gap of a halide in r²SCAN is typically 25 to 35% too narrow, by our tests.", "With spin–orbit coupling a gap in r²SCAN is usually too narrow, so it needn't be nearer the real one than the gap without."], "structure": {"cell": {"a": 6.454, "b": 5.846, "c": 7.205, "beta": 113.86}, "sites": [["Tl", "2e", 0.0796, 0.25, 0.206], ["Y", "2e", 0.3911, 0.25, 0.8174], ["Be", "2e", 0.7688, 0.25, 0.5357], ["F", "2e", 0.5763, 0.25, 0.6089], ["F", "2e", 0.999, 0.25, 0.7256], ["F", "4f", 0.2441, 0.5367, 0.5964], ["F", "4f", 0.3203, 0.5018, 0.0267]], "relaxed_in": "r²SCAN", "starting_structure": "a guess, made by putting other elements into another crystal's structure, and relaxing or resizing it with learned potentials"}, "values": {"mean_charges_e": {"Tl": 0.9, "Y": 2.43, "Be": 1.78, "F": -0.85}, "charges_of_unlike_sites_e": {"F1": -0.87, "F2": -0.87, "F3": -0.87, "F4": -0.82}, "mean_basin_volumes_Å3": {"Tl": 27.4, "Y": 11.6, "Be": 1.3, "F": 14.0}}, "ground_state": {"method": "r²SCAN", "program": "our DFT code", "energy_above_hull_meV_per_atom": 0, "magnetic_order": "none"}, "run_times": {"this_property": ["Our DFT code, r²SCAN single point with Bader charges (18 atoms, 150 k-points): 14 s on 16 vCPUs (Intel Xeon)."]}}